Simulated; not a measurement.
{"formula": "Mg6IrIn2", "space_group": "P-62m", "property": "plasma frequency and Fermi velocity", "method": {"name": "r²SCAN", "program": "The DFT code and BoltzTraP2 26.3.1", "known_error": "In our tests on 28 metals, its plasma frequencies missed the measured ones by 13% in the median and were mostly too high, most of all in the magnets Fe and FeSn, at 1.7 and 2.6 times the measured."}, "notes": ["BoltzTraP2 interpolated the bands from 285 irreducible k-points. The sums over the Fermi surface are at 300 K, without spin–orbit coupling. The plasma frequency is Drude's, unscreened. All electrons are taken to have one mean free path λ, which isn't calculated. Correlations that make electrons heavier are left out."], "values": {"plasma_frequency_eV": 4.83, "rms_fermi_velocity_1e5_m_per_s": 8.13, "resistivity_times_mean_free_path_1e-16_ohm_m2": 18.3, "lowest_plasma_frequency_eV": 4.66, "highest_plasma_frequency_eV": 5.13, "resistivity_times_mean_free_path_along_best_axis_1e-16_ohm_m2": 16.4, "resistivity_times_mean_free_path_along_worst_axis_1e-16_ohm_m2": 19.4}, "structure": {"cell": {"a": 8.126, "c": 3.249}, "sites": [["Mg", "3f", 0.3536, 0, 0], ["Mg", "3g", 0.741, 0, 0.5], ["Ir", "1a", 0, 0, 0], ["In", "2d", "1/3", "2/3", 0.5]], "relaxed_in": "r²SCAN", "starting_structure": "a guess, made by putting other elements into another crystal's structure, and relaxing or resizing it with learned potentials"}, "ground_state": {"method": "r²SCAN", "program": "dft", "energy_above_hull_meV_per_atom": 0, "magnetic_order": "none"}, "notes_on_the_results": {"notes": ["The plasma frequency is 4.66 eV in the ab plane and 5.13 along c, with a root mean square of 4.83. On their own k-mesh, these sums have 0.28 states per eV and atom at the Fermi level.", "The resistivity times λ is 19.4 × 10⁻¹⁶ Ω m² in the ab plane and 16.4 along c, with a harmonic mean of 18.3."]}, "run_times": {"this_property": ["r²SCAN single point with band energies, 2 runs (9 atoms, 300 k-points): 19 s (bands at 110 k-points) and 24 s (bands at 56 k-points) on 4 vCPUs (AMD EPYC).", "r²SCAN single point with band energies, 3 runs (9 atoms, 300 k-points): from 14 s (bands at 320 k-points) to 17 s (bands at 285 k-points) on 16 vCPUs (AMD EPYC), summing to 47 s.", "BoltzTraP2, band interpolation and Boltzmann transport, 3 runs (9 atoms): from 11 s (6 bands, 56 irreducible k-points) to 13 s (6 bands, 285 irreducible k-points) on 4 vCPUs (AMD EPYC), summing to 37 s.", "Together these used 18 vCPU-minutes."]}}